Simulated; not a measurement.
{"series": "Ordered monolayers: R = dodecyl; bare Ag(111); 3.97 molecules per nm²", "what_changes": "the head", "about": "These values are gathered from the members' own records, and the series may have further members that aren't given here. A pair of members is compared in the methods that have both. The methods disagree on it if two put it in opposite orders, each by more than any stated margin, and it's otherwise too close to tell if one is within that margin. Signs are counted likewise. A percentage is null where the mean size is within the margin. Agreement between methods doesn't show that they're right.", "quantities": [{"quantity": "the energy of the equation, per molecule, in eV", "methods_and_checks": ["Plane-wave PAW DFT in VASP 6.6.1, at 0 K with no vibrations. rev-vdW-DF2 relaxed the structures, and r²SCAN+rVV10, optB88-vdW and BEEF-vdW are single points on those. These calculations missed our marks against measured monolayers, as their changes of work function are off by 69 to 87%, mostly too negative, and their energies are unchecked. A second, harder search of 55 random layers found a packing over 0.1 eV lower for 3 of them, by up to 0.3 eV (16%). It moved their changes of work function, which depend strongly on the packing, by about 0.14 eV (12%) on average, and by up to 1.6 eV."], "members": [{"member": "R–COOH → RCOO* + ½ H₂", "rev-vdW-DF2": -1.18, "r²SCAN+rVV10": -1.39, "optB88-vdW": -1.7, "BEEF-vdW": -0.88}, {"member": "R–C≡CH → RCC* + ½ H₂", "rev-vdW-DF2": -0.97, "r²SCAN+rVV10": -1.17, "optB88-vdW": -1.37, "BEEF-vdW": -0.37}, {"member": "R–NH₂ → RNH₂*", "rev-vdW-DF2": -1.4, "r²SCAN+rVV10": -1.53, "optB88-vdW": -1.85, "BEEF-vdW": -0.88}, {"member": "R–OH → RO* + ½ H₂", "rev-vdW-DF2": -0.71, "r²SCAN+rVV10": -0.86, "optB88-vdW": -1.17, "BEEF-vdW": -0.35}, {"member": "R–PO(OH)₂ → RPO₃* + H₂", "note": "This layer is overcrowded: in rev-vdW-DF2 that of 3.47 per nm², at -0.79 eV a molecule, is lower even per area.", "rev-vdW-DF2": -0.61, "r²SCAN+rVV10": -0.97, "optB88-vdW": -1.19, "BEEF-vdW": -0.11}, {"member": "R–PO(OH)₂ → RPO₃H* + ½ H₂", "rev-vdW-DF2": -2.05, "r²SCAN+rVV10": -2.34, "optB88-vdW": -2.6, "BEEF-vdW": -1.53}, {"member": "R–SH → RS* + ½ H₂", "rev-vdW-DF2": -1.62, "r²SCAN+rVV10": -1.82, "optB88-vdW": -2.05, "BEEF-vdW": -0.98}, {"member": "R–SO₃H → RSO₃* + ½ H₂", "rev-vdW-DF2": -1.72, "r²SCAN+rVV10": -2.03, "optB88-vdW": -2.27, "BEEF-vdW": -1.35}], "agreement": {"margin": 0.1, "all methods": {"on_each_member's_sign": {"agree": 8, "disagree": 0}, "on_each_pair's_order": {"agree": 22, "disagree": 1, "too_close_to_tell": 5}}, "r²SCAN+rVV10 against rev-vdW-DF2": {"on_each_member's_sign": {"agree": 8, "disagree": 0}, "on_each_pair's_order": {"agree": 26, "disagree": 0, "too_close_to_tell": 2}, "mean_difference": -0.231, "mean_absolute_difference_as_percent_of_the_mean_size": 18.0, "mean_absolute_difference_in_changes_between_members_as_percent_of_their_mean_size": 15.5}, "optB88-vdW against rev-vdW-DF2": {"on_each_member's_sign": {"agree": 8, "disagree": 0}, "on_each_pair's_order": {"agree": 26, "disagree": 0, "too_close_to_tell": 2}, "mean_difference": -0.493, "mean_absolute_difference_as_percent_of_the_mean_size": 38.4, "mean_absolute_difference_in_changes_between_members_as_percent_of_their_mean_size": 12.8}, "BEEF-vdW against rev-vdW-DF2": {"on_each_member's_sign": {"agree": 8, "disagree": 0}, "on_each_pair's_order": {"agree": 22, "disagree": 0, "too_close_to_tell": 6}, "mean_difference": 0.476, "mean_absolute_difference_as_percent_of_the_mean_size": 37.1, "mean_absolute_difference_in_changes_between_members_as_percent_of_their_mean_size": 23.4}}}, {"quantity": "the change of work function, in eV", "methods_and_checks": ["Plane-wave PAW DFT in VASP 6.6.1, at 0 K with no vibrations. rev-vdW-DF2 relaxed the structures, and r²SCAN+rVV10, optB88-vdW and BEEF-vdW are single points on those. These calculations missed our marks against measured monolayers, as their changes of work function are off by 69 to 87%, mostly too negative, and their energies are unchecked. A second, harder search of 55 random layers found a packing over 0.1 eV lower for 3 of them, by up to 0.3 eV (16%). It moved their changes of work function, which depend strongly on the packing, by about 0.14 eV (12%) on average, and by up to 1.6 eV."], "members": [{"member": "R–COOH → RCOO* + ½ H₂", "rev-vdW-DF2": -0.42, "r²SCAN+rVV10": -0.35, "optB88-vdW": -0.38, "BEEF-vdW": -0.2}, {"member": "R–C≡CH → RCC* + ½ H₂", "rev-vdW-DF2": -1.36, "r²SCAN+rVV10": -1.35, "optB88-vdW": -1.33, "BEEF-vdW": -1.19}, {"member": "R–NH₂ → RNH₂*", "rev-vdW-DF2": -2.15, "r²SCAN+rVV10": -2.14, "optB88-vdW": -2.15, "BEEF-vdW": -2.06}, {"member": "R–OH → RO* + ½ H₂", "rev-vdW-DF2": -0.87, "r²SCAN+rVV10": -0.8, "optB88-vdW": -0.84, "BEEF-vdW": -0.67}, {"member": "R–PO(OH)₂ → RPO₃* + H₂", "note": "This layer is overcrowded: in rev-vdW-DF2 that of 3.47 per nm², at -0.79 eV a molecule, is lower even per area.", "rev-vdW-DF2": 0.51, "r²SCAN+rVV10": 0.74, "optB88-vdW": 0.57, "BEEF-vdW": 0.81}, {"member": "R–PO(OH)₂ → RPO₃H* + ½ H₂", "rev-vdW-DF2": -0.55, "r²SCAN+rVV10": -0.5, "optB88-vdW": -0.52, "BEEF-vdW": -0.35}, {"member": "R–SH → RS* + ½ H₂", "rev-vdW-DF2": -0.76, "r²SCAN+rVV10": -0.69, "optB88-vdW": -0.73, "BEEF-vdW": -0.55}, {"member": "R–SO₃H → RSO₃* + ½ H₂", "rev-vdW-DF2": -1.02, "r²SCAN+rVV10": -0.97, "optB88-vdW": -0.99, "BEEF-vdW": -0.79}], "agreement": {"margin": 0.3, "all methods": {"on_each_member's_sign": {"agree": 7, "disagree": 0, "too_close_to_tell": 1}, "on_each_pair's_order": {"agree": 22, "disagree": 0, "too_close_to_tell": 6}}, "r²SCAN+rVV10 against rev-vdW-DF2": {"on_each_member's_sign": {"agree": 8, "disagree": 0}, "on_each_pair's_order": {"agree": 22, "disagree": 0, "too_close_to_tell": 6}, "mean_difference": 0.07, "mean_absolute_difference_as_percent_of_the_mean_size": 7.3, "mean_absolute_difference_in_changes_between_members_as_percent_of_their_mean_size": 7.7}, "optB88-vdW against rev-vdW-DF2": {"on_each_member's_sign": {"agree": 8, "disagree": 0}, "on_each_pair's_order": {"agree": 23, "disagree": 0, "too_close_to_tell": 5}, "mean_difference": 0.0313, "mean_absolute_difference_as_percent_of_the_mean_size": 3.3, "mean_absolute_difference_in_changes_between_members_as_percent_of_their_mean_size": 1.9}, "BEEF-vdW against rev-vdW-DF2": {"on_each_member's_sign": {"agree": 7, "disagree": 0, "too_close_to_tell": 1}, "on_each_pair's_order": {"agree": 23, "disagree": 0, "too_close_to_tell": 5}, "mean_difference": 0.203, "mean_absolute_difference_as_percent_of_the_mean_size": 21.2, "mean_absolute_difference_in_changes_between_members_as_percent_of_their_mean_size": 7.4}}}]}